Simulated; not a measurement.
{"title": "Diffusion of Ga through Ni₂Si, as an interstitial", "series": ["Ga in silicides, between the sites", "Guests in Ni₂Si, between the sites"], "method": "Plane-wave PAW DFT in our DFT code, in a neutral periodic cell of the ideal crystal, of fixed size, at 0 K, with no zero-point energy or spin–orbit coupling. The learned potential PET-OMat-S 1.0 proposed starting structures, and gives none of the values. r²SCAN relaxed them with quicker settings: a 2×2×2 k-mesh, a smearing of 0.2 eV, coarser grids, larger cores for a host's late metals, and plane waves that fade out around 390 eV. r²SCAN's energies are single points at those structures, on a 7×7×6 mesh (interpolated from a coarser one) with that cutoff at 510 eV and a search for lower electronic and magnetic states, and are extrapolated from a smearing of 0.1 eV to none. PBEsol, RPBE and optB86b-vdW gave single points on the coarse mesh, with spin only where r²SCAN has moments and with those structures stretched to each one's own lattice, and take r²SCAN's correction for the mesh.", "search": "The potential found 38 forms and tried 123 paths between them. r²SCAN then made 50 relaxations, screened the saddles that could matter by single points, and made 49 climbing-image elastic bands, from bent starts. No saddle's vibrations were calculated. The search lets the guest push out a host atom that stays near, but adds no other defect to the ideal crystal. This is diffusion through the perfect lattice, while in a real film grain boundaries are often much faster.", "definitions": "The migration barrier is the highest saddle of the lowest path found on which the guest can travel without end, over the defect's lowest form. The highest saddle over the guest's own element is the solution energy plus the barrier. The guest comes from orthorhombic (α) Ga. A relaxation volume is by how much the defect would swell the crystal at a fixed shape (which the bulk modulus also assumes), and directions are on the conventional cell's three axes.", "known_errors": "Interstitials' barriers in compounds haven't been checked against measurements. In tests, a final mesh 1.6 times as dense moved 9 barriers by 0.01 eV on average (0.4% of their size, and 0.03 eV at most), and 21 vacancies' formation energies by 0.03 eV on average (1.4% of their size, and 0.13 eV at most). Cells of twice the size moved 14 barriers by 0.09 eV on average (3.0% of their size, and 0.39 eV at most), and 12 vacancies' formation energies by 0.07 eV on average (2.3% of their size, and 0.29 eV at most). VASP in our DFT code's place moved 7 barriers by 0.01 eV on average (0.3% of their size, and 0.02 eV at most), and 4 vacancies' formation energies by 0.01 eV on average (0.3% of their size, and 0.02 eV at most). The search can miss a lower path or form. Of 53 routes that a test searched again, twice as hard and with other potentials, 4 ended with a saddle or a resting form over 0.1 eV lower, and 2 with one that much higher, by up to 23% of the barrier. ", "doubts": ["Some of these results are doubtful; see the notes after them."], "host": {"name": "Ni₂Si", "structure": "Co₂Si type", "space_group": "Pnma (62)", "r²SCAN lattice constants, Å": [4.93, 3.698, 7.01], "r²SCAN bulk modulus, GPa": 219, "supercell": "96 sites, at least 10.19 Å from their images", "formation energy, eV per atom": {"r²SCAN": -0.53, "PBEsol": -0.62, "RPBE": -0.51, "optB86b-vdW": -0.54}, "r²SCAN mean Bader charges, e": {"Ni": -0.28, "Si": 0.56}, "r²SCAN chemical potentials, in eV from the pure elements'": {"Ni-rich": {"Ni": 0.0, "Si": -1.58}, "Si-rich": {"Ni": -0.79, "Si": 0.0}}}, "values": {"migration barrier, eV": {"r²SCAN": 1.23, "PBEsol": 1.28, "RPBE": 1.08, "optB86b-vdW": 1.12}, "solution energy, eV": {"r²SCAN": 3.67, "PBEsol": 3.61, "RPBE": 3.36, "optB86b-vdW": 3.5}, "highest saddle over the guest's own element, eV": {"r²SCAN": 4.9, "PBEsol": 4.89, "RPBE": 4.44, "optB86b-vdW": 4.63}, "directions": "That barrier is for travel along [0 1 0] or any equivalent.", "migration barrier in all three dimensions, eV": {"r²SCAN": 1.5, "PBEsol": 1.48, "RPBE": 1.27, "optB86b-vdW": 1.28}, "with the guest never resting on a host atom's site": {"lowest such form over the lowest of all, eV": {"r²SCAN": 0.99, "PBEsol": 0.96, "RPBE": 0.89, "optB86b-vdW": 0.89}, "migration barrier from that form, eV": {"r²SCAN": 0.58, "PBEsol": 0.64, "RPBE": 0.5, "optB86b-vdW": 0.54}}, "agreement": "r²SCAN, PBEsol, RPBE and optB86b-vdW put the migration barrier from 1.08 to 1.28 eV, a spread of 16% of r²SCAN's value."}, "rates": {"about": "Each is log₁₀ of a rate in s⁻¹, as ν exp(−E/kT) with that functional's energy. ν is 2.5 THz, the frequency in a sine-shaped well of the limiting hop's r²SCAN height, length and mass. That leaves out the entropy and the number of equivalent hops, which can add two or more decades, and an error of 0.1 eV is 0.75 decades at 400 °C.", "one interstitial's passages over the highest saddle": {"100 °C": {"r²SCAN": -4.3, "PBEsol": -4.9, "RPBE": -2.1, "optB86b-vdW": -2.8}, "400 °C": {"r²SCAN": 3.2, "PBEsol": 2.8, "RPBE": 4.3, "optB86b-vdW": 4.0}, "800 °C": {"r²SCAN": 6.6, "PBEsol": 6.4, "RPBE": 7.3, "optB86b-vdW": 7.1}}}, "the lowest form, in r²SCAN": {"form": "The guest is on a site of Si, 0.04 Å from its centre. Empty or shared site: Ni (3.3 Å from the guest). An atom of Si (2.6 Å from the guest) lies off the sites, 2.05 Å from an atom of Ni. An atom of Ni (4.3 Å from the guest) lies off the sites, 2.05 Å from an atom of Si.", "guest's nearest atoms' distances, Å": {"Ni": [2.34, 2.38, 2.38, 2.39, 2.39, 2.54, 2.56, 2.57, 2.57, 2.65], "Si": [2.64]}, "guest's Bader charge, e": 0.45, "guest's Bader volume, Å³": 10.7, "guest's moment, μB": 0.0, "relaxation volume, Å³": 20.5, "atoms around the guest (x y z from it, Å)": "Ni -0.20 0.00 2.33; Ni -1.27 1.90 0.65; Ni -1.27 -1.90 0.65; Ni 0.56 1.93 -1.29; Ni 0.56 -1.93 -1.29; Ni -0.76 0.00 -2.42; Ni 2.55 0.00 -0.19; Ni 1.21 1.90 1.24; Ni 1.21 -1.90 1.24; Si 1.58 0.00 -2.11; Ni -2.62 0.00 -0.40; Si 2.29 0.00 2.02; Si -2.47 0.00 1.88; Si -2.02 1.83 -1.62; Si -2.02 -1.83 -1.62"}, "the highest saddle, in r²SCAN": {"on a hop in which": "the guest moves 2.16 Å, an atom of Ni moves 1.71 Å, an atom of Ni moves 1.54 Å and an atom of Ni moves 1.03 Å", "guest's nearest atoms' distances, Å": {"Ni": [2.13, 2.2, 2.25, 2.48, 2.62, 2.73, 2.75], "Si": [2.23, 2.37, 2.7]}, "guest's Bader charge, e": 0.2, "guest's Bader volume, Å³": 10.9, "guest's moment, μB": 0.0, "relaxation volume, Å³": 22.3, "atoms around the guest (x y z from it, Å)": "Ni -1.81 0.90 0.69; Ni 0.03 -1.65 -1.46; Si 2.06 0.69 0.50; Ni 0.87 -1.36 1.57; Si -1.39 0.59 -1.83; Ni 1.43 0.54 -1.95; Ni -0.08 2.39 -1.08; Si -1.60 -1.17 1.84; Ni 0.62 2.29 1.35; Ni -2.43 -1.20 -0.45; Ni 2.48 -1.32 -0.43; Ni -0.44 0.57 3.01; Ni -1.00 -3.02 0.62; Si 1.25 -3.15 0.17; Ni 2.11 0.59 2.69"}, "path": {"about": "Energies here are r²SCAN's with the quicker settings, over form A, which is the lowest with the final ones. These hops can be repeated without end, and each round advances the guest by 3.7 Å along [0 1 0] on average.", "forms": {"A": {"energy, eV": 0.0, "form": "The guest is on a site of Si, 0.04 Å from its centre. Empty or shared site: Ni (3.3 Å from the guest). An atom of Si (2.6 Å from the guest) lies off the sites, 2.05 Å from an atom of Ni. An atom of Ni (4.3 Å from the guest) lies off the sites, 2.05 Å from an atom of Si."}, "B": {"energy, eV": 0.33, "form": "The guest is on a site of Ni, 0.58 Å from its centre. Empty or shared site: Ni (3.1 Å from the guest). An atom of Ni (2.1 Å from the guest) lies off the sites, 2.07 Å from an atom of Si. An atom of Ni (3.8 Å from the guest) lies off the sites, 2.1 Å from an atom of Si."}, "C": {"energy, eV": 0.69, "form": "The guest is on a site of Ni, 0.48 Å from its centre. Empty or shared site: Ni (3.1 Å from the guest). An atom of Ni (2.2 Å from the guest) lies off the sites, 2.08 Å from an atom of Si. An atom of Ni (3.8 Å from the guest) lies off the sites, 2.15 Å from an atom of Ni."}}, "hops": [{"from": "B", "to": "C", "in which": "the guest moves 2.16 Å, an atom of Ni moves 1.71 Å, an atom of Ni moves 1.54 Å and an atom of Ni moves 1.03 Å", "top, eV": 1.24}, {"from": "C", "to": "B", "in which": "the guest moves 2.16 Å, an atom of Ni moves 1.71 Å, an atom of Ni moves 1.54 Å and an atom of Ni moves 1.03 Å", "top, eV": 1.24}]}, "notes_on_the_results": {"doubts": ["The search stopped with hops still untried that might give a lower path."]}, "run_times": ["r²SCAN relaxation of the perfect supercell, in our DFT code (96 atoms): 31 s on 16 vCPUs (AMD EPYC).", "r²SCAN single points at the full cutoff, on the fine mesh with a search for lower electronic states, and on the coarse mesh, in our DFT code, 11 runs (96 to 97 atoms): 29 to 52 s each on one H100.", "single points in PBEsol, RPBE, optB86b-vdW, in our DFT code, 2 runs (96 to 97 atoms): 16 to 49 s each on one H100.", "relaxations of a reference crystal or molecule in each functional, in our DFT code, 8 runs (1 to 12 atoms): 6 to 79 s each on 8 vCPUs (AMD EPYC).", "a search for forms and paths with the learned potential PET-OMat-S 1.0, which only proposes structures (97 atoms): 1,634 s on 8 vCPUs (AMD EPYC).", "a stretch of the search for the lowest path, which is many r²SCAN relaxations and elastic bands, in our DFT code (97 atoms): 1,328 s on one H100."]}